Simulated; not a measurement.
{"material": "Pm-3m RuAl(111) on R-3m B(10-11)", "family": "metals on semiconductors and insulators", "design": {"substrate": "B", "film": "RuAl", "fit": 1}, "method": "One abrupt interface between two stoichiometric slabs in vacuum, at 0 K, with the film strained to the substrate. Indices are on the axes of each space group's standard setting. Each crystal was relaxed beforehand in r²SCAN+rVV10 in VASP. The learned potential PET-MAD ranked its faces and endings, and with D3 chose the arrangement, and but for magnetic metals and some other magnets set the film's thinning and inner displacements and each slab's far face, which DFT holds as they are. r²SCAN+rVV10 in our DFT code (PAW, 480 eV, dipole correction) relaxed up to 6 Å on each side of the interface, and the same atoms of each slab alone, for up to three pairs of endings. The values are those of the pair with the highest work of separation less the cost of its two cuts, which is the potential's less what the bare slabs gain in DFT. Band edges are those of the unstrained bulk crystals in HSE06, plus any spin–orbit shift from r²SCAN in VASP, lined up by the atoms' potentials in each slab's middle, and followed to the interface along any field there.", "check_against_measurements": {"summary": "The barriers were compared with published measurements on 249 pairs, whatever face was measured and with a pair's two barriers related by its measured gap, and were 0.45 eV off for electrons and 0.53 for holes (root mean square), with the largest misses on wide gaps. Their differences between two substrates under one metal beat predicting none, though for electrons only narrowly without the gaps of over 5 eV, but those between two metals on one substrate didn't: they were 0.44 eV off against 0.38, though 70% of those measured at 0.2 eV or more had the right sign. The works were compared with those of 62 pairs, mostly from liquid drops on ceramics or glass and then raised by 28% (the median by which the solid metals' calculated surface energies exceed their liquids' measured surface tensions), and were 0.76 J/m² too high on average, most of all on nitrides, SiC and diamond, and their differences were worse than predicting none (1.04 against 0.54 J/m²). The dipole is unchecked. Where two metals' barriers were calculated to differ by 0.65 eV or more, the measured difference was typically a third of that, so a ranking of metals is the calculation's, and may not hold in real contacts. The 25 electron barriers that were calculated at 0.6 eV or less, with 1.5 eV or more for holes, were 0.5 eV too low on average. About a fifth of the library was added after this comparison: most of its magnets, ordered alloys and semimetals, every crystal of over 24 atoms, and those with Pr, Nd or a noble gas. Eleven electron barriers with those metals, seven of them Cr's, were then 0.77 eV off, or 0.43 without Cr on BN, which was 2.2 eV too low. Three more were stopped unfinished.", "properties": {"electron barrier": {"bar": "missed, with an error in a change of substrate of 0.63 eV, against a bar of 0.40 and 1.31 for predicting no change", "least_change_taken_as_resolved": "0.65 eV"}, "hole barrier": {"bar": "missed, with an error in a change of substrate of 0.80 eV, against a bar of 0.40 and 1.71 for predicting no change", "least_change_taken_as_resolved": "0.8 eV"}}, "failed": {"a barrier's change between two metals on one substrate": "an error of 0.44 eV, against a bar of 0.40 and 0.38 for predicting no change", "work of separation": "an error in a change of 1.04 J/m², against a bar of 0.45 and 0.54 for predicting no change"}}, "known_limit": "Against measurements of liquid metals on crystals with a gap, this method's works of separation did worse than predicting no change. They are those of ideal, clean faces, and can be many times the measured ones, above all on diamond, SiC and nitrides. Our DFT code often warns that a k-mesh, which is shifted off Γ, lacks the crystal's symmetry. For 107 bulk crystals with that warning, the HSE06 gaps were within 0.1 eV of VASP's. Its effect on the slabs is untested.", "warnings": ["Nothing tests how far the two crystals would react in time, or whether this interface could be grown. Other faces, endings or oxygen contents can give very different values."], "caution": "Some of these results are doubtful; see the notes after them.", "substrate": {"formula": "B", "space_group": "R-3m", "lattice_lengths_A": [4.896, 4.896, 12.508], "face": "(10-11)", "cells_in_the_ending": 1, "outer_planes_before_relaxing": "B₂, B₂ at 0.6 Å, B₄ at 1.5 Å, B₂ at 2.4 Å", "hse06_gap_eV": 2.05, "r2scan_rvv10_gap_without_spin_orbit_coupling_eV": 1.59, "spin_orbit_coupling_included": false, "bare_ionisation_energy_eV": 5.3, "bare_electron_affinity_eV": 3.24}, "film": {"formula": "RuAl", "space_group": "Pm-3m", "lattice_lengths_A": [2.979, 2.979, 2.979], "face": "(111)", "cells_in_the_ending": 1, "outer_planes_before_relaxing": "Ru, Al at 0.9 Å, Ru at 1.7 Å, Al at 2.6 Å", "on_the_relaxed_bare_face": "each element's outermost atom lies at a depth of 0.0 Å for Ru and 0.9 Å for Al", "note": "The lattice lengths are the unstrained crystal's, and the bare levels the strained film's.", "bare_work_function_eV": 4.67}, "fit": "4 cells of RuAl(111) on 3 of B(10-11), with [1-10] along [2-31-1], in 64.7 Å² and 200 atoms; the film is strained by +4.5% and +0.7% in the plane and −1.2% along its normal", "values": {"electron_barrier_eV": 1.37, "hole_barrier_eV": 0.69, "work_of_separation_J_per_m2": 4.24, "shortest_distance_across_A": 1.89, "interface_dipole_eV": 0.06}, "standard_errors": {}, "definitions": {"electron_barrier_eV": "The substrate's conduction edge less the Fermi level.", "hole_barrier_eV": "The Fermi level less the substrate's valence edge.", "work_of_separation_J_per_m2": "The energy to part the interface into two relaxed slabs, with the film still strained.", "shortest_distance_across_A": "The shortest distance between an atom of the substrate and one of the film.", "interface_dipole_eV": "How far joining raises the film's levels against the substrate's, from where a common vacuum level puts them."}, "search": ["the learned potential PET-MAD, with D3's dispersion, relaxed 32 placings of 2 pairs of endings, and has a work of separation of 4.54 J/m² for this one", "B ends, before relaxing and in one cell of its face, in B₂, B₂ at 0.6 Å, B₄ at 1.5 Å, B₂ at 2.4 Å", "RuAl ends, before relaxing and in one cell of its face, in Ru, Al at 0.9 Å, Ru at 1.7 Å, Al at 2.6 Å"], "other_endings": ["in the same DFT with RuAl ending in Al, Ru at 0.9 Å, Al at 1.7 Å, Ru at 2.6 Å, which ranks 0.43 J/m² behind: electron barrier 1.66 eV, hole barrier 0.40 eV, dipole −0.28 eV and work of separation 3.84 J/m², with a bare work function of 4.62 eV for RuAl and Al–B nearest across (its joined cell's furthest atom, of Al, moved 0.48 Å; less sure, for charge in r²SCAN's own bands and states deep in a bare slab's gap)"], "bonding": "shortest distance across 1.89 Å (Ru–B, the film's atom first); contacts within 1.17 times their covalent radii and 0.7 Å of both atoms' shortest: Ru–B 37.1 per nm² at 1.89–2.66 Å, Al–B 4.6 per nm² at 2.29–2.39 Å", "structure": {"cell_A": [[-7.344, -4.403, 0.0], [7.344, -4.403, 0.0], [0.0, 0.0, 40.32]], "symbols": "B B B B B B B B B B B B B B B B B B B B B B B B B B B B B B B B B B B B B B B B B B B B B B B B B B B B B B B B B B B B B B B B B B B B B B B B B B B B B B B B B B B B B B B B B B B B B B B B B B B B B B B B B B B B B B B B B B B B B B B B B B B B B B B B B B B B B B B B B B B B B B B B Al Ru Al Ru Al Ru Al Ru Al Ru Al Ru Al Ru Al Ru Al Ru Al Ru Al Ru Al Ru Al Ru Al Ru Al Ru Al Ru Al Ru Al Ru Al Ru Al Ru Al Ru Al Ru Al Ru Al Ru Al Ru Al Ru Al Ru Al Ru", "substrate_atoms": 144, "positions_from_the_learned_potential_A": [[0.0, -3.33, 6.93], [0.0, -1.73, 6.98], [-1.55, -2.52, 7.36], [-3.35, -2.52, 7.36], [-0.89, -4.0, 8.22], [0.89, -4.0, 8.22], [3.32, -5.49, 8.29], [-0.87, -1.09, 8.29], [-3.45, -2.56, 9.16], [-1.44, -2.56, 9.15], [-0.0, -3.49, 9.64], [-0.0, -1.71, 9.73], [-2.45, -2.04, 10.76], [4.9, -4.64, 10.85], [3.45, -5.58, 11.34], [-1.0, -1.18, 11.34], [-3.32, -2.65, 12.18], [-1.58, -2.65, 12.18], [0.87, -4.16, 12.26], [-0.87, -4.16, 12.26], [-1.0, -1.22, 13.11], [3.45, -5.63, 13.11], [-2.45, -2.17, 13.61], [4.9, -4.78, 13.71], [-0.0, -0.66, 14.76], [-2.45, -3.28, 14.85], [1.0, -4.22, 15.35], [-1.0, -4.22, 15.35], [-0.87, -1.29, 16.2], [3.32, -5.69, 16.2], [-1.58, -2.79, 16.28], [-3.32, -2.79, 16.28], [-1.0, -4.26, 17.13], [1.0, -4.26, 17.13], [0.01, -0.8, 17.63], [-2.46, -3.39, 17.7], [0.08, -3.72, 18.71], [0.07, -1.92, 18.87], [-1.42, -2.86, 19.18], [1.51, -2.92, 19.41], [-0.86, -4.28, 19.96], [0.84, -4.32, 20.31], [3.31, -5.9, 20.21], [-0.83, -1.47, 20.29], [1.71, -2.98, 21.3], [-1.57, -2.94, 20.87], [-0.82, -4.52, 21.61], [-1.07, -1.71, 22.06], [4.9, -3.33, 6.93], [-2.45, -6.13, 6.98], [3.34, -2.52, 7.36], [1.55, -2.52, 7.36], [4.01, -4.0, 8.22], [5.78, -4.0, 8.22], [0.88, -1.09, 8.29], [-3.32, -5.49, 8.29], [1.44, -2.56, 9.16], [3.46, -2.56, 9.15], [4.9, -3.49, 9.64], [-2.45, -6.11, 9.73], [2.45, -2.04, 10.76], [-4.9, -4.64, 10.85], [1.0, -1.18, 11.34], [-3.45, -5.58, 11.34], [1.58, -2.65, 12.18], [3.32, -2.65, 12.18], [5.77, -4.16, 12.26], [4.03, -4.16, 12.26], [-3.45, -5.63, 13.11], [1.0, -1.22, 13.11], [2.45, -2.17, 13.61], [-4.9, -4.78, 13.71], [-2.45, -5.07, 14.76], [2.45, -3.28, 14.85], [5.9, -4.22, 15.35], [3.89, -4.22, 15.35], [-3.32, -5.69, 16.2], [0.87, -1.29, 16.2], [3.32, -2.79, 16.28], [1.58, -2.79, 16.28], [3.89, -4.26, 17.13], [5.9, -4.26, 17.13], [-2.45, -5.21, 17.61], [2.45, -3.41, 17.72], [4.92, -3.72, 18.72], [-2.45, -6.3, 18.86], [3.49, -2.88, 19.39], [-1.0, -7.26, 19.4], [4.04, -4.41, 20.09], [5.77, -4.38, 20.11], [0.95, -1.56, 20.29], [-3.3, -5.85, 20.31], [-1.0, -7.39, 21.18], [3.41, -3.03, 21.15], [4.9, -4.13, 21.49], [-2.26, -5.64, 21.87], [-4.89, -3.33, 6.93], [2.45, -6.13, 6.98], [0.9, -6.93, 7.36], [-0.9, -6.92, 7.36], [-5.79, -4.0, 8.22], [-4.01, -4.0, 8.22], [-1.57, -5.49, 8.29], [1.57, -5.49, 8.29], [-1.0, -6.97, 9.16], [1.01, -6.97, 9.15], [-4.9, -3.49, 9.64], [2.45, -6.11, 9.73], [0.0, -6.44, 10.76], [0.0, -4.64, 10.85], [-1.44, -5.58, 11.34], [1.44, -5.58, 11.34], [-0.87, -7.05, 12.18], [0.87, -7.05, 12.18], [-4.03, -4.16, 12.26], [-5.77, -4.16, 12.26], [1.44, -5.63, 13.11], [-1.44, -5.63, 13.11], [0.0, -6.57, 13.61], [-0.0, -4.78, 13.71], [2.45, -5.07, 14.76], [-0.0, -7.68, 14.85], [-3.89, -4.22, 15.35], [-5.9, -4.22, 15.35], [1.58, -5.69, 16.2], [-1.58, -5.69, 16.2], [0.87, -7.2, 16.28], [-0.87, -7.2, 16.28], [-5.9, -4.26, 17.13], [-3.89, -4.26, 17.13], [2.44, -5.21, 17.62], [0.0, -7.81, 17.7], [-4.99, -3.77, 18.74], [2.36, -6.35, 18.84], [0.93, -7.31, 19.38], [-3.52, -2.91, 19.24], [-5.77, -4.39, 20.26], [-4.07, -4.38, 20.12], [-1.56, -5.81, 20.29], [1.54, -5.87, 20.31], [-3.48, -2.97, 20.95], [0.84, -7.38, 21.18], [-4.82, -3.85, 21.7], [2.56, -6.51, 21.75], [3.6, -5.3, 33.39], [1.13, -0.89, 32.71], [-4.99, -3.1, 31.83], [3.57, -5.3, 30.96], [1.12, -0.9, 30.15], [-5.0, -3.1, 29.29], [3.56, -5.3, 28.45], [1.12, -0.89, 27.6], [-5.01, -3.1, 26.72], [3.55, -5.32, 25.9], [1.08, -0.9, 25.05], [-5.01, -3.04, 23.9], [3.55, -5.22, 23.43], [-2.38, -3.38, 22.68], [-0.07, -7.5, 33.39], [-2.54, -3.1, 32.71], [-1.32, -0.9, 31.83], [-0.1, -7.5, 30.96], [-2.55, -3.1, 30.15], [-1.33, -0.9, 29.29], [-0.11, -7.5, 28.45], [-2.56, -3.1, 27.63], [-1.33, -0.9, 26.74], [-0.07, -7.53, 25.88], [-2.58, -3.07, 25.16], [-1.34, -0.94, 24.0], [-0.11, -7.49, 23.39], [1.0, -0.95, 22.34], [-0.07, -3.09, 33.39], [4.8, -3.1, 32.71], [-1.32, -5.3, 31.83], [-0.1, -3.1, 30.96], [4.79, -3.1, 30.15], [-1.33, -5.3, 29.29], [-0.11, -3.1, 28.45], [4.79, -3.1, 27.67], [-1.33, -5.31, 26.73], [-0.12, -3.08, 25.93], [4.78, -3.13, 25.31], [-1.28, -5.31, 24.15], [0.03, -3.1, 23.48], [1.08, -5.13, 22.4], [-3.74, -5.3, 33.39], [1.13, -5.3, 32.71], [2.35, -3.1, 31.83], [-3.77, -5.3, 30.96], [1.12, -5.3, 30.15], [2.34, -3.1, 29.29], [-3.78, -5.3, 28.45], [1.11, -5.31, 27.6], [2.33, -3.1, 26.74], [-3.79, -5.27, 25.9], [1.11, -5.29, 25.07], [2.35, -3.09, 24.21], [-3.99, -5.32, 23.42], [4.78, -2.93, 22.94]], "relaxed_positions_A": [[0.0, -3.33, 6.93], [0.0, -1.73, 6.98], [-1.55, -2.52, 7.36], [-3.35, -2.52, 7.36], [-0.89, -4.0, 8.22], [0.89, -4.0, 8.22], [3.32, -5.49, 8.29], [-0.87, -1.09, 8.29], [-3.45, -2.56, 9.16], [-1.44, -2.56, 9.15], [-0.0, -3.49, 9.64], [-0.0, -1.71, 9.73], [-2.45, -2.04, 10.76], [4.9, -4.64, 10.85], [3.45, -5.58, 11.34], [-1.0, -1.18, 11.34], [-3.32, -2.65, 12.18], [-1.58, -2.65, 12.18], [0.87, -4.16, 12.26], [-0.87, -4.16, 12.26], [-1.0, -1.22, 13.11], [3.45, -5.63, 13.11], [-2.45, -2.17, 13.61], [4.9, -4.78, 13.71], [0.0, -0.66, 14.76], [-2.45, -3.28, 14.85], [1.0, -4.22, 15.35], [-1.0, -4.22, 15.35], [-0.87, -1.29, 16.2], [3.32, -5.69, 16.2], [-1.58, -2.79, 16.28], [-3.32, -2.79, 16.28], [-1.0, -4.26, 17.13], [1.0, -4.26, 17.13], [0.02, -0.8, 17.64], [-2.46, -3.41, 17.71], [0.08, -3.7, 18.74], [0.05, -1.91, 18.89], [-1.44, -2.86, 19.22], [1.48, -2.89, 19.46], [-0.86, -4.29, 20.0], [0.84, -4.31, 20.36], [3.31, -5.88, 20.27], [-0.9, -1.47, 20.26], [1.71, -2.95, 21.29], [-1.6, -2.91, 20.91], [-0.67, -4.45, 21.64], [-0.89, -1.73, 22.08], [4.9, -3.33, 6.93], [-2.45, -6.13, 6.98], [3.34, -2.52, 7.36], [1.55, -2.52, 7.36], [4.01, -4.0, 8.22], [5.78, -4.0, 8.22], [0.88, -1.09, 8.29], [-3.32, -5.49, 8.29], [1.44, -2.56, 9.16], [3.46, -2.56, 9.15], [4.9, -3.49, 9.64], [-2.45, -6.11, 9.73], [2.45, -2.04, 10.76], [-4.9, -4.64, 10.85], [1.0, -1.18, 11.34], [-3.45, -5.58, 11.34], [1.58, -2.65, 12.18], [3.32, -2.65, 12.18], [5.77, -4.16, 12.26], [4.03, -4.16, 12.26], [-3.45, -5.63, 13.11], [1.0, -1.22, 13.11], [2.45, -2.17, 13.61], [-4.9, -4.78, 13.71], [-2.45, -5.07, 14.76], [2.45, -3.28, 14.85], [5.9, -4.22, 15.35], [3.89, -4.22, 15.35], [-3.32, -5.69, 16.2], [0.87, -1.29, 16.2], [3.32, -2.79, 16.28], [1.58, -2.79, 16.28], [3.89, -4.26, 17.13], [5.9, -4.26, 17.13], [-2.45, -5.21, 17.62], [2.44, -3.43, 17.73], [4.9, -3.71, 18.74], [-2.44, -6.29, 18.87], [3.45, -2.85, 19.44], [-0.99, -7.26, 19.41], [4.03, -4.37, 20.12], [5.77, -4.36, 20.11], [0.88, -1.5, 20.34], [-3.3, -5.82, 20.29], [-0.98, -7.32, 21.22], [3.42, -2.94, 21.18], [4.91, -4.07, 21.5], [-2.31, -5.74, 21.84], [-4.89, -3.33, 6.93], [2.45, -6.13, 6.98], [0.9, -6.93, 7.36], [-0.9, -6.92, 7.36], [-5.79, -4.0, 8.22], [-4.01, -4.0, 8.22], [-1.57, -5.49, 8.29], [1.57, -5.49, 8.29], [-1.0, -6.97, 9.16], [1.01, -6.97, 9.15], [-4.9, -3.49, 9.64], [2.45, -6.11, 9.73], [0.0, -6.44, 10.76], [0.0, -4.64, 10.85], [-1.44, -5.58, 11.34], [1.44, -5.58, 11.34], [-0.87, -7.05, 12.18], [0.87, -7.05, 12.18], [-4.03, -4.16, 12.26], [-5.77, -4.16, 12.26], [1.44, -5.63, 13.11], [-1.44, -5.63, 13.11], [0.0, -6.57, 13.61], [0.0, -4.78, 13.71], [2.45, -5.07, 14.76], [0.0, -7.68, 14.85], [-3.89, -4.22, 15.35], [-5.9, -4.22, 15.35], [1.58, -5.69, 16.2], [-1.58, -5.69, 16.2], [0.87, -7.2, 16.28], [-0.87, -7.2, 16.28], [-5.9, -4.26, 17.13], [-3.89, -4.26, 17.13], [2.43, -5.21, 17.63], [0.01, -7.83, 17.72], [-4.97, -3.74, 18.79], [2.38, -6.32, 18.88], [0.94, -7.28, 19.4], [-3.51, -2.9, 19.32], [-5.81, -4.37, 20.29], [-4.07, -4.35, 20.19], [-1.56, -5.81, 20.28], [1.53, -5.85, 20.33], [-3.46, -2.96, 21.06], [0.87, -7.33, 21.18], [-4.88, -3.83, 21.72], [2.52, -6.5, 21.76], [3.71, -5.37, 33.49], [1.24, -0.97, 32.81], [-4.88, -3.17, 31.93], [3.68, -5.37, 31.06], [1.23, -0.97, 30.25], [-4.89, -3.17, 29.39], [3.68, -5.37, 28.55], [1.24, -0.96, 27.69], [-4.88, -3.17, 26.8], [3.65, -5.4, 25.99], [1.2, -0.97, 25.15], [-4.9, -3.12, 23.97], [3.68, -5.35, 23.5], [-2.19, -3.44, 22.77], [0.04, -7.57, 33.49], [-2.43, -3.17, 32.81], [-1.21, -0.97, 31.93], [0.01, -7.57, 31.06], [-2.44, -3.17, 30.25], [-1.22, -0.97, 29.39], [0.0, -7.57, 28.55], [-2.44, -3.18, 27.72], [-1.22, -0.97, 26.82], [0.05, -7.6, 25.98], [-2.48, -3.13, 25.26], [-1.25, -0.97, 24.09], [-0.04, -7.57, 23.45], [1.15, -1.04, 22.48], [0.04, -3.17, 33.49], [4.92, -3.17, 32.81], [-1.21, -5.37, 31.93], [0.01, -3.17, 31.06], [4.9, -3.17, 30.25], [-1.22, -5.37, 29.39], [0.0, -3.17, 28.55], [4.91, -3.18, 27.77], [-1.21, -5.4, 26.82], [-0.0, -3.17, 26.02], [4.93, -3.24, 25.41], [-1.22, -5.38, 24.24], [0.13, -3.11, 23.59], [1.15, -5.12, 22.53], [-3.63, -5.37, 33.49], [1.24, -5.37, 32.81], [2.47, -3.17, 31.93], [-3.66, -5.37, 31.06], [1.23, -5.37, 30.25], [2.46, -3.17, 29.39], [-3.67, -5.37, 28.55], [1.24, -5.37, 27.69], [2.46, -3.17, 26.84], [-3.67, -5.37, 26.0], [1.2, -5.38, 25.15], [2.47, -3.18, 24.28], [-3.87, -5.31, 23.53], [4.8, -2.97, 23.03]], "largest_force_eV_per_A": 0.052}, "notes_on_the_results": {"warnings": ["Alone, the slab of B has states deep in its gap, as a face that isn't fully reconstructed does. Its bare levels, the dipole and the work may therefore be far from a real surface's, and so may the line-up where the crystals hardly bond.", "The crystals have begun to react or mix, and the values include that. These atoms have lost at least half of their shortest bonds to their own crystal, and are bonded to the other: 1 B of B (from B to Ru)."]}, "run_times": ["structure search with the learned potential PET-MAD and D3 (200 atoms): 780 s on 16 vCPUs (AMD EPYC).", "r²SCAN+rVV10 potentials and edges of a bulk crystal in our DFT code (12 atoms): 4 s on 16 vCPUs (AMD EPYC).", "HSE06 band edges of a bulk crystal in our DFT code (12 atoms): 7 s on 16 vCPUs (Intel Xeon).", "r²SCAN+rVV10 relaxation of a slab in our DFT code, 5 runs (56 to 200 atoms): 33 to 400 s each on 16 vCPUs (AMD EPYC, Intel Xeon).", "r²SCAN+rVV10 single point of a slab in our DFT code, 5 runs (56 to 200 atoms): 17 to 291 s each on 16 vCPUs (AMD EPYC, Intel Xeon)."]}